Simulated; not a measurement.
{"formula": "Fr2Ag2HfSe4", "space_group": "C222", "property": "effective masses", "method": {"name": "r²SCAN+rVV10 without spin–orbit coupling or phonons, as the bare bands' conductivity masses, averaged over each edge's carriers at 300 K", "program": "The DFT code and BoltzTraP2 26.3.1", "known_error": "In our tests against HSE06 with spin–orbit coupling, r²SCAN's mean masses were 8% off for the electrons of 12 semiconductors and 13% off for the holes of nine, which were mostly too light."}, "notes": ["A carrier's mass is the harmonic mean over directions.", "The distance to the next band is the least at one k-point, among the states within 0.1 eV of the edge.", "Spin–orbit coupling on its heavy atoms can change the masses markedly.", "Coordinates of k are in the reciprocal axes of the conventional cell.", "The remaining notes are on the crystal's structure and ground state.", "Nearly all the compounds of Fr from which the hull is built are copies of like elements' compounds, so a missing competing phase is likelier than usual.", "r²SCAN+rVV10 puts Cu's and Ag's filled d levels too high, so such a compound's gap is typically 0.6 to 1.1 eV too narrow, and can close."], "values": {"electron_mass_mₑ": 0.31, "electron_masses_by_direction_mₑ": {"along b": 0.27, "along a": 0.3, "along c": 0.37}, "electron_density_of_states_mass_mₑ": 0.3, "effective_density_of_conduction_states_at_300_K_per_cm3": 4.1e+18, "conduction_bottom_at": "Γ", "distance_to_the_next_conduction_band_eV": 0.76, "hole_mass_mₑ": 0.93, "hole_masses_by_direction_mₑ": {"along a": 0.59, "along c": 0.67, "along b": 31}, "hole_density_of_states_mass_mₑ": 2.3, "effective_density_of_valence_states_at_300_K_per_cm3": 8.9e+19, "valence_top_at": "zone-boundary point k = (0.5, 0.5, 0.5)", "distance_to_the_next_valence_band_eV": 0.12}, "structure": {"cell": {"a": 6.302, "b": 14.491, "c": 6.292}, "sites": [["Fr", "4k", 0.25, 0.25, 0.2705], ["Ag", "2a", 0, 0, 0], ["Ag", "2c", 0.5, 0, 0.5], ["Hf", "2b", 0, 0.5, 0], ["Se", "8l", 0.2306, 0.3976, 0.7712]], "relaxed_in": "r²SCAN+rVV10", "starting_structure": "a guess, made by putting other elements into another crystal's structure, with its cell estimated from like compounds, by learned potentials and a fit to DFT's volumes"}, "ground_state": {"method": "r²SCAN+rVV10", "program": "dft", "energy_above_hull_meV_per_atom": 0, "magnetic_order": "none"}, "run_times": {"this_property": ["r²SCAN+rVV10 single point with band energies, 2 runs (9 atoms, 36 k-points): 49 s (bands at 1 k-point) and 97 s (bands at 42 k-points) on 4 vCPUs (Intel Xeon).", "r²SCAN+rVV10 single point with band energies, 5 runs (9 atoms, 36 k-points): from 40 s (bands at 85 k-points) to 97 s (bands at 320 k-points) on 16 vCPUs (Intel Xeon), summing to 6.2 min.", "BoltzTraP2, band interpolation and Boltzmann transport (9 atoms, 4 bands, 539 irreducible k-points): 13 s on 4 vCPUs (AMD EPYC).", "Together these used 1.8 vCPU-hours."]}}